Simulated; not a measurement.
{"formula": "Ac3Ga6O14", "space_group": "P321", "property": "orbital make-up of the electronic states", "method": {"name": "r²SCAN, with Löwdin's projections of the states", "program": "our DFT code", "known_error": "In our tests on 61 crystals, our DFT code and VASP agreed within 0.05 eV on a centre and 1 point on a share nine times in ten, but another choice of orbitals often changes a share by 10 to 60% of itself, and typically moves a centre by 0.1 eV, or by 0.3 for an early metal's d and 0.7 for a metal's p."}, "notes": ["Our DFT code projects the states on free atoms' orbitals, made orthogonal by Löwdin's method, and our own script averages over energy, so counts and shares are approximate.", "A shell's centre is the mean energy of the middle 80% of its filled states, over all its element's atoms, and its marks are the means around their 10% and 90% points. Its count includes its share of the bonds, so a formally empty shell has one too.", "What a shell has below the lowest energy that is counted, as in the 2s bands of N, O and F, is left out, so its count can be short.", "Energies are from the Fermi level, and states are counted down to −12 eV, or −17 for Ga 4s. A shell may have gaps between its marks, so its centre is a mean and needn't be a level. Weight in a distant band can pull a mark far out, and the centre too.", "Densities of states are of both spins, and are converged to about 5%, except beside narrow peaks and in dips. Those at the Fermi level are averaged over about 0.1 eV, so beside a steep edge they take in its tail.", "The rest of the states lies in shells that aren't named, such as most elements' outer s, or in no orbital, as between the atoms. Most metals' empty p shells aren't projected on, so their neighbours' counts and shares take in part of that weight.", "The d shell of Ac is wide enough to take in part of the neighbours' states, so its weight in the filled states and at the Fermi level can be too high.", "The f shell of Ac is empty in the free atom, so its count is mixed in from other states, and its weight in the filled states and at the Fermi level depends much on the projection.", "The values leave out spin–orbit coupling.", "The remaining notes are on the crystal's structure and ground state.", "Without a U, r²SCAN can turn an insulating oxide or halide with moments into a metal.", "r²SCAN can give a metal moments that are too large, or that the real one lacks, and can choose the wrong order."], "caution": "The crystal's structure or ground state is in some doubt; see the notes after the results.", "structure": {"cell": {"a": 8.398, "c": 5.168}, "sites": [["Ga", "1a", 0, 0, 0], ["Ga", "2d", "1/3", "2/3", 0.4726], ["Ga", "3f", 0.7608, 0, 0.5], ["Ac", "3e", 0.4227, 0, 0], ["O", "2d", "1/3", "2/3", 0.8217], ["O", "6g", 0.0849, 0.2166, 0.7651], ["O", "6g", 0.1544, 0.6992, 0.3149]], "relaxed_in": "r²SCAN", "starting_structure": "a guess, made by putting other elements into another crystal's structure, and relaxing or resizing it with learned potentials"}, "values": {"filled_shells": {"Ga 4s": {"electrons_per_atom": 0.5, "centre_eV": -5.06, "lower_mark_eV": -6.7, "upper_mark_eV": -3.3}, "Ga 4p": {"electrons_per_atom": 0.8, "centre_eV": -2.92, "lower_mark_eV": -4.5, "upper_mark_eV": -1.5}, "Ac 6d": {"electrons_per_atom": 1.0, "centre_eV": -2.27, "lower_mark_eV": -4.6, "upper_mark_eV": -0.8}, "Ac 5f": {"electrons_per_atom": 0.4, "centre_eV": -1.97, "lower_mark_eV": -5.0, "upper_mark_eV": -0.5}, "O 2p": {"electrons_per_atom": 4.9, "centre_eV": -1.79, "lower_mark_eV": -4.4, "upper_mark_eV": -0.4}}, "states_at_the_fermi_level_per_eV_per_atom": 0.44, "mean_states_per_eV_per_atom_in_ranges_from_the_fermi_level": {"−1.5 to 0 eV": 1.05, "−0.3 to 0 eV": 0.62, "0 to 0.3 eV": 0.15, "0 to 1.5 eV": 0.03}, "shares_at_the_fermi_level_percent": {"O 2p": 95, "Ac 6d": 1, "Ac 5f": 1, "the rest": 3}, "states_at_the_fermi_level_per_eV_per_atom_of_its_element": {"Ga 4s": 0.001, "Ga 4p": 0.006, "Ac 6d": 0.043, "Ac 5f": 0.042, "O 2p": 0.69}}, "ground_state": {"method": "r²SCAN", "program": "our DFT code", "energy_above_hull_meV_per_atom": 41, "magnetic_order": "ferromagnetic"}, "notes_on_the_results": {"notes": ["Within 1.5 eV of the Fermi level the density of states, per eV and atom and averaged over about 0.1 eV, is highest (1.35) at −0.75 eV. It stays above half of that from −2.08 to −0.18 eV, which reaches beyond those 1.5 eV. Within 1.5 eV of the Fermi level it is lowest (0.000) at the upper end of that range.", "The remaining notes are on the crystal's structure and ground state.", "The ground state's Fermi level lies about 0.1 eV below a gap of about 3.8 eV, with 1 hole between them for every 23 atoms. A functional without exact exchange, or a high symmetry, can spread out a carrier that the real crystal traps."]}, "run_times": {"this_property": ["Our DFT code, r²SCAN single point with density of states (23 atoms, 175 k-points, 1,053-point k-mesh for the density of states, spin-polarised): 6.5 min on 16 vCPUs (Intel Xeon)."]}}